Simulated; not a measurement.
{"film": "amorphous In–Ga–Zn oxide (In:Ga:Zn = 3:1:2)", "defect": "an added N₂ molecule", "series": "N₂ molecules in amorphous In–Ga–Zn oxide (In:Ga:Zn = 3:1:2), from site to site", "method": "Plane-wave PAW DFT in our DFT code, at the one k-point (¼, ¼, ¼) and at the film's own fixed lattice. r²SCAN found the structures, with the middle of a smooth cutoff at 330 eV in the searches and then at 540 eV. HSE06, DD-PBE0 and HISS are single points at those structures, at 510 eV. DD-PBE0 has 1/ε∞ = 0.26 of exact exchange, by the film's calculated ε∞, and HISS is a double range-separated hybrid. An even number of electrons was relaxed without spin, and then tested for a lower magnetic state in r²SCAN, but not in the hybrids. \"HSE06, relaxed\" is no single point, but has each structure converged again in HSE06. At each charge DFT relaxed starting structures about the site. Where a first round of those gave a form of the wanted sort, with an even number of electrons, a learned potential proposed more. The lowest form of that sort was taken, which needn't be the lowest in the cell. Where hops were searched, it then settled, step by step, into any lower minimum that it reaches with its charge kept, either over less than 0.2 eV or, if that minimum is no hop away, by a way no higher than its lowest hop. The film wasn't annealed about it. Only whole, neutral N₂ was searched. The first starts lay within about 3.5 Å of the chosen O, and were followed wherever they relaxed to. No dispersion correction was added, which would lower a molecule's energy in the film. Its turning and rattling are treated as harmonic vibrations, which is crude in a wide void. A formation energy counts from the free molecule at rest. The edges are from a 2×2×2 mesh through Γ. Electrons that spread over more than a quarter of the atoms are the band's, and give no value. Atoms' charges and spins, lengths and harmonic wavenumbers are r²SCAN's, the last with all but the defect's own atoms held. A free energy adds the ideal gases, those atoms' modes and an O₂'s spin states, less the chosen O's three modes for each O of the film that those atoms include or replace, and no other change in the film's vibrations or edges. To see whether the glass itself had relaxed, each of r²SCAN's forms was undone and relaxed, which can miss a gain. A form one hop away wasn't, and may include one. It's the end of a hop that was recorded, and others may end lower. In, Ga and Zn count as bonded to O, F or N within 2.65, 2.35 and 2.5 Å, and to Cl within 0.35 more. Two anions are bonded within 2.1 Å, or 2.3 with Cl. A metal's count of O leaves out an added O₂. Its bond to O is broken or made if it passes that length by 0.15 Å on both sides. Coordinates are in Å from the middle of the defect's anions, or from the O that has most of a lone hole, as are a form's distances to the chosen site and to other forms. The film's change leaves out any atom that is added or taken out, with its bonds.", "film's_making": "The film is modelled by 7 cubic, periodic and stoichiometric cells of 168 atoms, with no surface and no hydrogen of their own. A learned potential cooled each from a melt, at 10 K/ps from 1,900 to 700 K, at no pressure. 1 more of this film's cells was dropped for beginning to crystallise. r²SCAN relaxed the cells to zero pressure, though a cube keeps a shear stress of about 1 GPa, and aged them: it put a vacancy (neutral, and +2) or a proton at each O, or a hydride beside each metal atom, relaxed, undid that and relaxed again, and kept any form that was over 0.04 eV lower with no O–O or metal–metal bond. A wider search can still find lower ones. A sputtered or ALD film isn't made so, and its structure may differ.", "known_errors": "At 30 sites of ten such defects in three compositions, r²SCAN's search was repeated with up to twice the starts and other random shakes. Of their 55 forms, 51 kept their energy within 0.05 eV. The other four differed by 0.3 to 0.5 eV (20 to 35% of r²SCAN's mean gap), two each way, so a search can miss a lower form. In cells four times as large, relaxed again in r²SCAN at the lower cutoff and with no new search, 55 formation energies moved by 0.13 eV, and 39 levels by 0.12 (root mean squares; both about 9% of that gap). Those of charged added O, of two holes and of two trapped electrons moved by up to 0.5. At the same structures, 16 r²SCAN levels differed in VASP by 0.04 eV, and 47 formation energies by 0.08 (root mean squares; 3 and 6% of that gap).", "lab_check": "No energy or level of this defect in an amorphous film was compared with a measurement, so those and their trends with composition are unchecked.", "cell": {"atoms": "In36 Ga12 Zn24 O96", "side_Å": 12.87, "film's_density_g/cm³": 6.19}, "site": "cell 2, site 152, an O that was chosen beside its cell's widest void", "cell's_gap_eV": {"r²SCAN": 1.08, "HSE06": 2.16, "DD-PBE0": 2.94, "HISS": 3.06, "HSE06, relaxed": 2.2}, "charges": [{"charge": "0", "starting_structures": "27, of which 2 went to another place or bonding", "it_is": "an N₂ molecule", "bonds": ["N–N at 1.095 Å"], "its_anions": [{"atom": "N", "its_metals_(and_how_many_O_each_has)": "Zn at 2.27 Å (4 O)", "Bader_charge_e": -0.09}, {"atom": "N", "its_metals_(and_how_many_O_each_has)": "none", "Bader_charge_e": -0.01}], "from_the_chosen_site_Å": 2.8, "film's_change": {"furthest_move": "O by 0.44 Å", "bonds_broken": "1 In–O"}, "atoms_within_3.5_Å_xyz": "N 0.25 -0.24 0.42; N -0.25 0.24 -0.42; Zn 0.56 -0.03 2.66; O 2.26 0.89 -1.23; O 1.49 -2.32 -0.65; O -1.31 -0.69 2.42; In 1.59 -0.79 -2.25; O -2.57 1.34 -0.22; O -2.53 -1.57 -0.43; O 1.59 1.61 2.04; O 0.20 3.06 -0.60; O -0.40 -0.63 -3.03; In -2.99 -0.28 1.11; Zn -1.92 -1.35 -2.18; Zn -1.57 2.63 -1.32; Ga 1.14 3.10 0.99", "its_own_atoms'_wavenumbers_cm⁻¹": [2374, 301, 268, 194, 168, 126], "formation_energy_eV": {"r²SCAN": 0.99, "HSE06": 1.39, "DD-PBE0": 1.37, "HISS": 1.3, "HSE06, relaxed": 1.4}, "to_add_for_a_free_energy_eV": {"against": "1 bar of N₂", "100 °C": 0.61}}], "note_on_the_runs": "A run of rough relaxations has up to four, with the time of all and the steps of the longest.", "run_times": ["rough r²SCAN relaxations of a search, in our DFT code, 8 runs (168 to 170 atoms): 71 to 1,793 s each on 4 vCPUs (AMD EPYC, Intel Xeon).", "relaxations with a learned potential, and not DFT (170 atoms): 8 s on one shared H100.", "r²SCAN relaxation and single point, in our DFT code, 2 runs (168 to 170 atoms): 182 to 456 s each on 8 vCPUs (AMD EPYC, Intel Xeon).", "single points in HSE06, DD-PBE0, HISS, with the search for lower states, in our DFT code (170 atoms): 61 s on one H100.", "HSE06 relaxation and single point, in our DFT code (170 atoms): 27 s on one H100.", "r²SCAN force constants by finite differences, in our DFT code, 2 runs (168 to 170 atoms): 413 to 893 s each on 8 vCPUs (AMD EPYC, Intel Xeon).", "the molecule N₂ in each method, with its modes, in our DFT code (2 atoms): 130 s on 8 vCPUs (AMD EPYC).", "rough r²SCAN relaxations of a search, in our DFT code (168 atoms): 39 s on 8 vCPUs (AMD EPYC).", "single points in HSE06, DD-PBE0, HISS, with the search for lower states, in our DFT code (168 atoms): 58 s on one H200.", "HSE06 relaxation and single point, in our DFT code (168 atoms): 33 s on one H200.", "single points in r²SCAN, HSE06, DD-PBE0, HISS, with the search for lower states, in our DFT code (168 atoms): 122 s on one H200.", "single points in HSE06, with the search for lower states, in our DFT code (168 atoms): 47 s on one H200."]}